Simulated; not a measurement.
{"subject": "Diffusion of Zn along the coincidence interface of Cu(111) with C-terminated 3C-SiC(-1-1-1)", "series": ["Solutes and the host's own atoms diffusing along the coincidence interface of Cu(111) with C-terminated 3C-SiC(-1-1-1), in which the moving element changes", "Diffusion of Zn along interfaces of Cu (fcc), in which the liner or cap changes"], "method": "Plane-wave PAW r²SCAN, at a cutoff of 450 eV, with no spin–orbit coupling, zero-point energy, tunnelling or entropy. The periodic cell has 163 sites and one defect, 9.1 Å from its images. Its size is fixed, as are the atoms at its second interface, 14.4 Å away through the Cu and 10.3 Å on the other side. The perfect crystal's cell has 108 sites, and meshes that are about as dense. A learned potential proposed the defect's forms and the hops between them, some of several atoms at once, from 4.5 Å into the Cu, where heights are negative, to 1.0 Å beyond the interface. The guest wasn't tried on the sites of the SiC or inside that, where it may lie lower. An optimiser of ours then relaxed on r²SCAN's forces the forms that might be lowest, and the forms and saddles of the lowest routes, aiming at 0.03 eV/Å, on 6 k-points and with a Gaussian smearing of 0.25 eV. Those runs had no spin. Hops in which atoms pass from site to site in a ring round the cell were left out. Each relaxed hop was traced from end to end, in steps that move no atom by more than about 1 Å, so a short one may have no points but its ends and its top. No frequencies were calculated. Each energy is a single point on 34 k-points, with a search for lower electronic states, extrapolated from a smearing of 0.15 eV. There the program solves a few k-points and interpolates to the rest, and the search's trials take a coarser mesh. The other methods are such single points on r²SCAN's deciding structures, on 34 k-points, scaled to their own volume of Cu: PBEsol (390 eV, lengths × 0.9964) and RPBE (390 eV, lengths × 1.0269). Lengths, charges and moments are r²SCAN's. A route is a chain of hops that carries Zn on without end, at least partly along the named direction, and its migration barrier is its highest point over that defect's lowest form. A guest and its vacancy or extra atom travel together, within about half the cell's width, so routes on which they part are left out. Each activation energy counts from the lowest state in its own cell, so where the interface binds the mover it can have a higher one than the crystal and still carry more. An activation energy adds the cost of forming that defect from the lowest state of Zn in the same cell, with the host's atoms taken from or given to the perfect crystal.", "known_errors": "In random cases without a gap, a second search, twice as hard and on another potential, changed the easiest direction's value by 0.03 eV on average (2% of the mean value), and by over 0.1 eV in 4 of 32, and the other direction's by 0.02 eV on average (1% of the mean value), and by over 0.1 eV in 3 of 32. In tests, mostly of metals' grain boundaries, a new search in a cell of about twice the area changed the easiest direction's value by 0.15 eV on average (8% of the mean value), and by over 0.1 eV in 7 of 12, and the other direction's by 0.13 eV on average (6% of the mean value), and by over 0.1 eV in 3 of 11. One ordered boundary or interface at 0 K isn't a real one, which is more disordered and has many routes.", "lab_check": "This sort missed its lab check, of activation energies along wires' interfaces. Differences between liners or caps were off by 0.39 eV, or 128% of their measured size. Real liners and caps are often amorphous, and ours are crystals.", "clean_interface": {"method": "r²SCAN", "surface_cells_of_wire_and_partner": [13, 9], "angle_between_their_shortest_lattice_vectors_deg": 13.9, "wire_strain_percent": 0, "partner_principal_strains_percent": [-1.4, -1.4], "wire_thickness_A": 14.4, "partner_thickness_A": 10.3, "wire_atoms_in_a_full_layer": 13, "wire_atoms_added_at_the_interface": 0, "wires_outer_layers": [{"atoms": 13, "spacing_from_the_partners_first_layer_A": 1.86}], "pairs_across_the_interface": {"Cu-C": {"shortest_A": 1.98, "within_2.5_A": {"pairs_per_nm2": 26.4, "mean_A": 2.25}}, "Cu-Si": {"shortest_A": 2.51, "within_2.92_A": {"pairs_per_nm2": 16.7, "mean_A": 2.69}}}, "work_of_separation_J_m2": 3.07, "work_of_parting_one_layer_within_the_wire_J_m2": 3.39, "found_by": "learned potentials' searches over translations and the number of the wire's atoms, with the lowest forms relaxed in r²SCAN. The orientation and termination were chosen, and the interface was kept sharp."}, "doubts": ["Some of these results are doubtful; see the notes after them."], "in_the_perfect_crystal": [{"defect": "Zn on a site", "searched": {"PET-MAD": {"starts": 5, "forms": 1}, "r²SCAN": {"forms": 1}}, "forms": [{"form": "A", "Zn": {"neighbours_A": {"Cu": [2.54, 2.54, 2.54, 2.54, 2.54, 2.54, 2.54, 2.54, 2.54, 2.55, 2.55, 2.55]}, "next_atom_beyond_those_A": 3.58, "Voronoi_volume_A3": 11.6, "from_the_nearest_Cu_site_A": 0.0, "Bader_charge_e": 0.24}, "over_the_lowest_form_eV": {"r²SCAN": 0.0}}], "lowest_form_over_the_lowest_state_of_Zn_here_eV": {"r²SCAN": 0.0, "PBEsol": 0.0, "RPBE": 0.0}}, {"defect": "Zn in place of Cu, with one Cu vacancy", "searched": {"PET-MAD": {"starts": 20, "forms": 8, "paths": 21}, "r²SCAN": {"forms": 8, "paths": 2, "further_tops_looked_at": 9}}, "forms": [{"form": "A", "Zn": {"neighbours_A": {"Cu": [2.5, 2.51, 2.51, 2.51, 2.53, 2.53, 2.56, 2.56, 2.57, 2.57, 2.6]}, "next_atom_beyond_those_A": 3.5, "Voronoi_volume_A3": 12.6, "from_the_nearest_Cu_site_A": 0.07, "Bader_charge_e": 0.24}, "emptiest_Cu_site_before_it_was_emptied": {"neighbours_A": {"Cu": [2.53, 2.53, 2.53, 2.53, 2.53, 2.53, 2.53, 2.53, 2.53, 2.53, 2.53, 2.53]}, "next_atom_beyond_those_A": 3.58, "Voronoi_volume_A3": 11.4}, "nearest_atom_to_that_site_now_A": 2.46, "Zn_to_that_A": 2.46, "over_the_lowest_form_eV": {"r²SCAN": 0.0}}, {"form": "B", "Zn": {"neighbours_A": {"Cu": [2.54, 2.54, 2.54, 2.54, 2.54, 2.54, 2.55, 2.55, 2.55, 2.55, 2.55, 2.55]}, "next_atom_beyond_those_A": 3.58, "Voronoi_volume_A3": 11.7, "from_the_nearest_Cu_site_A": 0.0, "Bader_charge_e": 0.25}, "emptiest_Cu_site_before_it_was_emptied": {"neighbours_A": {"Cu": [2.53, 2.53, 2.53, 2.53, 2.53, 2.53, 2.53, 2.53, 2.53, 2.53, 2.53, 2.53]}, "next_atom_beyond_those_A": 3.58, "Voronoi_volume_A3": 11.4}, "nearest_atom_to_that_site_now_A": 2.49, "Zn_to_that_A": 7.58, "over_the_lowest_form_eV": {"r²SCAN": 0.06}}, {"form": "C", "Zn": {"neighbours_A": {"Cu": [2.53, 2.54, 2.54, 2.54, 2.54, 2.54, 2.55, 2.55, 2.55, 2.55, 2.55, 2.55]}, "next_atom_beyond_those_A": 3.57, "Voronoi_volume_A3": 11.7, "from_the_nearest_Cu_site_A": 0.01, "Bader_charge_e": 0.24}, "emptiest_Cu_site_before_it_was_emptied": {"neighbours_A": {"Cu": [2.53, 2.53, 2.53, 2.53, 2.53, 2.53, 2.53, 2.53, 2.53, 2.53, 2.53, 2.53]}, "next_atom_beyond_those_A": 3.58, "Voronoi_volume_A3": 11.4}, "nearest_atom_to_that_site_now_A": 2.49, "Zn_to_that_A": 4.37, "over_the_lowest_form_eV": {"r²SCAN": 0.07}}], "lowest_form_over_the_lowest_state_of_Zn_here_eV": {"r²SCAN": 1.09, "PBEsol": 1.18, "RPBE": 0.94}, "main_hops": [{"hop": 1, "between_forms": ["A", "A"], "atoms_that_move_A": [["Zn", 2.39]], "Zn_at_the_top": {"neighbours_A": {"Cu": [2.34, 2.35, 2.35, 2.35, 2.73, 2.73, 2.74, 2.74]}, "next_atom_beyond_those_A": 3.32, "Voronoi_volume_A3": 14.5, "Bader_charge_e": 0.32}, "top_over_its_two_ends_eV": {"r²SCAN": [0.59, 0.59]}, "top_over_the_lowest_form_eV": {"r²SCAN": 0.59}}, {"hop": 2, "between_forms": ["A", "C"], "atoms_that_move_A": [["Cu", 2.46]], "Cu_at_the_top": {"neighbours_A": {"Cu": [2.33, 2.34, 2.34, 2.34, 2.72, 2.72, 2.72, 2.72]}, "next_atom_beyond_those_A": 3.27, "Voronoi_volume_A3": 14.4, "Bader_charge_e": 0.08}, "top_over_its_two_ends_eV": {"r²SCAN": [0.81, 0.74]}, "top_over_the_lowest_form_eV": {"r²SCAN": 0.81}}], "lowest_route_in_any_direction": {"hops_in_a_repeat": 7, "repeat_A": 2.53, "highest_hop": 2, "migration_barrier_eV": {"r²SCAN": 0.81, "PBEsol": 0.82, "RPBE": 0.7}}}, {"defect": "Zn as an interstitial, or on a site beside an interstitial Cu atom", "not_calculated": "The learned potential put this defect's forms, and any routes that it found, over 1 eV above another's."}], "at_the_interface": [{"defect": "Zn on a site", "searched": {"PET-MAD": {"starts": 26, "forms": 10}, "r²SCAN": {"forms": 10}}, "forms": [{"form": "A", "Zn": {"height_A": -0.88, "neighbours_A": {"C": [2.3, 2.48, 2.85], "Cu": [2.42, 2.51, 2.51, 2.53, 2.57, 2.58, 2.58, 2.62, 2.65], "Si": [2.77]}, "next_atom_beyond_those_A": 3.08, "Voronoi_volume_A3": 11.6, "from_the_nearest_Cu_site_A": 0.06, "Bader_charge_e": 0.54}, "over_the_lowest_form_eV": {"r²SCAN": 0.0}}, {"form": "B", "Zn": {"height_A": -0.97, "neighbours_A": {"C": [2.08], "Cu": [2.46, 2.48, 2.53, 2.53, 2.54, 2.54, 2.59, 2.59, 2.61]}, "next_atom_beyond_those_A": 2.86, "Voronoi_volume_A3": 11.6, "from_the_nearest_Cu_site_A": 0.04, "Bader_charge_e": 0.44}, "over_the_lowest_form_eV": {"r²SCAN": 0.03}}, {"form": "C", "Zn": {"height_A": -2.97, "neighbours_A": {"Cu": [2.51, 2.52, 2.53, 2.54, 2.55, 2.55, 2.55, 2.56, 2.57, 2.57, 2.58, 2.58]}, "next_atom_beyond_those_A": 3.44, "Voronoi_volume_A3": 11.7, "from_the_nearest_Cu_site_A": 0.02, "Bader_charge_e": 0.25}, "over_the_lowest_form_eV": {"r²SCAN": 0.05}}], "lowest_form_over_the_lowest_state_of_Zn_here_eV": {"r²SCAN": 0.0, "PBEsol": 0.0, "RPBE": 0.0}}, {"defect": "Zn in place of Cu, with one Cu vacancy", "searched": {"PET-MAD": {"starts": 240, "forms": 209, "paths": 163}, "r²SCAN": {"forms": 22, "paths": 17, "further_tops_looked_at": 6}}, "forms": [{"form": "A", "Zn": {"height_A": -0.97, "neighbours_A": {"C": [2.01]}, "next_atom_beyond_those_A": 2.42, "Voronoi_volume_A3": 13.0, "from_the_nearest_Cu_site_A": 0.15, "Bader_charge_e": 0.47}, "emptiest_Cu_site_before_it_was_emptied": {"height_A": -0.91, "neighbours_A": {"C": [2.29, 2.49, 2.94], "Cu": [2.43, 2.47, 2.47, 2.52, 2.55, 2.56, 2.57, 2.57, 2.61], "Si": [2.51]}, "next_atom_beyond_those_A": 3.51, "Voronoi_volume_A3": 11.3}, "nearest_atom_to_that_site_now_A": 2.27, "Zn_to_that_A": 2.3, "over_the_lowest_form_eV": {"r²SCAN": 0.0}}, {"form": "B", "Zn": {"height_A": -0.98, "neighbours_A": {"C": [2.01]}, "next_atom_beyond_those_A": 2.43, "Voronoi_volume_A3": 13.1, "from_the_nearest_Cu_site_A": 0.19, "Bader_charge_e": 0.47}, "emptiest_Cu_site_before_it_was_emptied": {"height_A": -0.87, "neighbours_A": {"C": [2.27, 2.46, 2.89], "Cu": [2.42, 2.49, 2.49, 2.54, 2.56, 2.57, 2.58, 2.6, 2.61], "Si": [2.71]}, "next_atom_beyond_those_A": 3.08, "Voronoi_volume_A3": 11.4}, "nearest_atom_to_that_site_now_A": 2.24, "Zn_to_that_A": 2.24, "over_the_lowest_form_eV": {"r²SCAN": 0.02}}, {"form": "C", "Zn": {"height_A": -0.89, "neighbours_A": {"C": [2.18, 2.53], "Cu": [2.4, 2.46, 2.49, 2.5, 2.54, 2.69, 2.73], "Si": [2.61]}, "next_atom_beyond_those_A": 2.87, "Voronoi_volume_A3": 12.7, "from_the_nearest_Cu_site_A": 0.27, "Bader_charge_e": 0.55}, "emptiest_Cu_site_before_it_was_emptied": {"height_A": -0.91, "neighbours_A": {"C": [2.29, 2.49, 2.94], "Cu": [2.43, 2.47, 2.47, 2.52, 2.55, 2.56, 2.57, 2.57, 2.61], "Si": [2.51]}, "next_atom_beyond_those_A": 3.51, "Voronoi_volume_A3": 11.3}, "nearest_atom_to_that_site_now_A": 2.23, "Zn_to_that_A": 2.23, "over_the_lowest_form_eV": {"r²SCAN": 0.05}}, {"form": "D", "Zn": {"height_A": -0.92, "neighbours_A": {"C": [2.12, 2.74], "Cu": [2.42, 2.45, 2.52, 2.52, 2.54, 2.55, 2.57, 2.67], "Si": [2.72]}, "next_atom_beyond_those_A": 3.07, "Voronoi_volume_A3": 12.1, "from_the_nearest_Cu_site_A": 0.29, "Bader_charge_e": 0.49}, "emptiest_Cu_site_before_it_was_emptied": {"height_A": -0.87, "neighbours_A": {"C": [2.27, 2.46, 2.89], "Cu": [2.42, 2.49, 2.49, 2.54, 2.56, 2.57, 2.58, 2.6, 2.61], "Si": [2.71]}, "next_atom_beyond_those_A": 3.08, "Voronoi_volume_A3": 11.4}, "nearest_atom_to_that_site_now_A": 2.24, "Zn_to_that_A": 2.42, "over_the_lowest_form_eV": {"r²SCAN": 0.18}}, {"form": "E", "Zn": {"height_A": -0.8, "neighbours_A": {"C": [2.27, 2.48, 2.62], "Cu": [2.41, 2.48, 2.51, 2.58, 2.63, 2.63, 2.64, 2.7], "Si": [2.8]}, "next_atom_beyond_those_A": 2.93, "Voronoi_volume_A3": 12.4, "from_the_nearest_Cu_site_A": 0.37, "Bader_charge_e": 0.6}, "emptiest_Cu_site_before_it_was_emptied": {"height_A": -0.96, "neighbours_A": {"C": [2.04], "Cu": [2.43, 2.46, 2.53, 2.54, 2.54, 2.54, 2.55, 2.55, 2.6]}, "next_atom_beyond_those_A": 2.83, "Voronoi_volume_A3": 11.3}, "nearest_atom_to_that_site_now_A": 1.71, "Zn_to_that_A": 2.82, "over_the_lowest_form_eV": {"r²SCAN": 0.29}}], "lowest_form_over_the_lowest_state_of_Zn_here_eV": {"r²SCAN": 0.37, "PBEsol": 0.54, "RPBE": 0.26}, "main_hops": [{"hop": 1, "between_forms": ["one that isn't listed", "one that isn't listed"], "atoms_that_move_A": [["Cu", 2.7]], "Cu_at_the_top": {"height_A": -0.78, "neighbours_A": {"C": [2.25, 2.26], "Cu": [2.27, 2.31, 2.43, 2.77], "Si": [2.53]}, "next_atom_beyond_those_A": 2.85, "Voronoi_volume_A3": 13.7, "Bader_charge_e": 0.33}, "top_over_the_lowest_form_eV": {"r²SCAN": 0.59}}, {"hop": 2, "between_forms": ["C", "one that isn't listed"], "atoms_that_move_A": [["Cu", 2.71]], "Cu_at_the_top": {"height_A": -0.81, "neighbours_A": {"C": [2.22, 2.31], "Cu": [2.26, 2.31, 2.43, 2.74], "Si": [2.5]}, "next_atom_beyond_those_A": 2.81, "Voronoi_volume_A3": 13.6, "Bader_charge_e": 0.32}, "top_over_the_lowest_form_eV": {"r²SCAN": 0.62}}, {"hop": 3, "between_forms": ["D", "E"], "atoms_that_move_A": [["Zn", 2.61]], "Zn_at_the_top": {"height_A": -0.97, "neighbours_A": {"C": [2.08], "Cu": [2.3, 2.35, 2.38, 2.58, 2.7], "Si": [2.65]}, "next_atom_beyond_those_A": 2.93, "Voronoi_volume_A3": 14.0, "Bader_charge_e": 0.54}, "top_over_its_two_ends_eV": {"r²SCAN": [0.5, 0.39]}, "top_over_the_lowest_form_eV": {"r²SCAN": 0.68}}], "lowest_route_along_[-101]": {"hops_in_a_repeat": 30, "repeat_A": {"[-101]": 2.53, "[1-21]": 8.76}, "highest_hop": 3, "migration_barrier_eV": {"r²SCAN": 0.68, "PBEsol": 0.7, "RPBE": 0.54}}, "lowest_route_along_[1-21]": {"hops_in_a_repeat": 30, "repeat_A": {"[-101]": 2.53, "[1-21]": 8.76}, "highest_hop": 3, "migration_barrier_eV": {"r²SCAN": 0.68, "PBEsol": 0.7, "RPBE": 0.54}}}, {"defect": "Zn as an interstitial, or on a site beside an interstitial Cu atom", "not_calculated": "The learned potential put this defect's forms, and any routes that it found, over 1 eV above another's."}], "result": {"in the perfect crystal": {"carried_in_r²SCAN_by": "Zn in place of Cu, with one Cu vacancy", "activation_energy_eV": {"r²SCAN": 1.91, "PBEsol": 2.01, "RPBE": 1.64}}, "along [-101]": {"carried_in_r²SCAN_by": "Zn in place of Cu, with one Cu vacancy", "activation_energy_eV": {"r²SCAN": 1.06, "PBEsol": 1.24, "RPBE": 0.8}}, "along [1-21]": {"carried_in_r²SCAN_by": "Zn in place of Cu, with one Cu vacancy", "activation_energy_eV": {"r²SCAN": 1.06, "PBEsol": 1.24, "RPBE": 0.8}}, "segregation_energy_eV_negative_if_bound": {"r²SCAN": -0.07, "PBEsol": -0.06, "RPBE": -0.07}, "easiest_top_over_the_lowest_state_in_the_perfect_crystal_eV": {"r²SCAN": 0.98, "PBEsol": 1.18, "RPBE": 0.73}, "easiest_direction_less_the_perfect_crystal_eV": {"r²SCAN": -0.85, "PBEsol": -0.77, "RPBE": -0.84}, "agreement": "The methods agree on the sign. In r²SCAN, PBEsol and RPBE the activation energy is lower along the interface. They span 0.08 eV, or 9% of the largest.", "with_the_segregation_energy_counted": {"about": "That difference plus the segregation energy is the change in the activation energy of the flux of Zn, while it's dilute and in equilibrium with the perfect crystal. A strongly bound one soon fills its sites, and then gains less.", "easiest_direction_less_the_perfect_crystal_eV": {"r²SCAN": -0.92, "PBEsol": -0.83, "RPBE": -0.91}, "agreement": "The methods agree on the sign. In r²SCAN, PBEsol and RPBE that flux has a lower activation energy along the interface. They span 0.09 eV, or 10% of the largest."}, "log10_rates": {"about": "The common logarithm of (kT/h) exp(−E/kT), per second, with that activation energy as E. The prefactor is assumed, and entropies and correlation are left out, so it may be off by a few powers of ten.", "at_100_C": {"easiest direction": {"r²SCAN": -1.4, "PBEsol": -3.9, "RPBE": 2.1, "spread": 6.0}, "perfect crystal": {"r²SCAN": -12.9, "PBEsol": -14.3, "RPBE": -9.3, "spread": 5.0}}, "at_400_C": {"easiest direction": {"r²SCAN": 5.2, "PBEsol": 3.9, "RPBE": 7.2, "spread": 3.3}, "perfect crystal": {"r²SCAN": -1.2, "PBEsol": -1.9, "RPBE": 0.9, "spread": 2.8}}}}, "structures": {"of": "Zn in place of Cu, with one Cu vacancy, at the interface, relaxed in r²SCAN", "cell_A": [[8.8487, 2.1895, 0.0], [-6.3205, 6.5684, 0.0], [0.0, 0.0, 24.6943]], "interface_at_z_A": 12.35, "symbols": "C C C C C C C C C Si Si Si Si Si Si Si Si Si Cu Cu Cu Cu Cu Cu Cu Cu Cu Cu Cu Cu Cu C C C C C C C C C Si Si Si Si Si Si Si Si Si C C C C C C C C C Si Si Si Si Si Si Si Si Si C C C C C C C C C Si Si Si Si Si Si Si Si Si Cu Cu Cu Cu Cu Cu Cu Cu Cu Cu Cu Cu Cu Cu Cu Cu Cu Cu Cu Cu Cu Cu Cu Cu Cu Cu Cu Cu Cu Cu Cu Cu Cu Cu Cu Cu Cu Cu Cu Cu Cu Cu Cu Cu Cu Cu Cu Cu Cu Cu Cu Cu Cu Cu Cu Cu Cu Cu Cu Cu Cu Cu Cu Cu Cu Cu Cu Cu Cu Cu Cu Cu Cu Cu Cu Cu Zn", "lowest_form_A": [[4.63, 6.55, 20.83], [0.0, 0.0, 20.83], [1.68, 5.85, 20.83], [-2.1, 2.19, 20.83], [5.89, 1.47, 20.83], [-1.26, 5.11, 20.84], [3.79, 3.65, 20.83], [-3.38, 7.29, 20.83], [0.86, 2.93, 20.83], [-2.52, 3.89, 21.5], [-4.64, 6.06, 21.48], [3.36, 5.35, 21.5], [-0.4, 1.71, 21.48], [1.25, 7.56, 21.48], [0.43, 4.63, 21.5], [5.48, 3.18, 21.5], [-1.69, 6.81, 21.5], [2.54, 2.43, 21.5], [5.08, 4.35, 23.7], [3.79, 6.54, 23.66], [0.0, 0.0, 23.53], [-1.2, 2.2, 23.7], [-2.51, 4.33, 23.79], [-3.81, 6.51, 23.7], [1.3, 2.2, 23.66], [0.04, 4.42, 23.79], [-1.32, 6.58, 23.79], [3.76, 2.18, 23.7], [2.54, 4.41, 23.7], [1.23, 6.62, 23.7], [6.3, 2.21, 23.66], [-0.43, 8.01, 13.29], [3.78, 3.64, 13.25], [2.94, 0.75, 13.3], [1.69, 5.82, 13.25], [0.83, 2.9, 13.3], [-0.01, -0.0, 13.33], [-1.3, 5.13, 13.21], [6.72, 4.39, 13.27], [-4.22, 4.39, 13.31], [1.26, 7.52, 13.87], [5.47, 3.15, 13.88], [-1.71, 6.81, 13.9], [3.36, 5.36, 13.88], [2.51, 2.44, 13.91], [-4.65, 6.09, 13.88], [0.39, 4.62, 13.79], [-0.44, 1.7, 13.89], [-2.54, 3.91, 13.88], [5.47, 3.16, 15.78], [3.37, 5.35, 15.79], [2.52, 2.44, 15.8], [1.26, 7.53, 15.78], [0.41, 4.62, 15.74], [-0.44, 1.7, 15.8], [-1.69, 6.81, 15.8], [-2.53, 3.9, 15.79], [-4.64, 6.09, 15.8], [7.16, 2.67, 16.41], [5.05, 4.86, 16.41], [4.21, 1.95, 16.42], [2.94, 7.06, 16.41], [2.09, 4.14, 16.4], [1.25, 1.22, 16.41], [-0.0, 6.32, 16.4], [-0.84, 3.41, 16.4], [-2.96, 5.6, 16.42], [5.06, 4.86, 18.31], [2.95, 7.06, 18.31], [2.1, 4.14, 18.3], [7.16, 2.67, 18.31], [-0.01, 6.33, 18.31], [-0.84, 3.41, 18.31], [4.21, 1.95, 18.31], [-2.95, 5.59, 18.31], [1.26, 1.22, 18.31], [-2.1, 2.19, 18.93], [4.63, 6.56, 18.93], [3.79, 3.65, 18.93], [-0.0, 0.0, 18.93], [1.68, 5.84, 18.93], [0.84, 2.92, 18.93], [5.89, 1.46, 18.93], [-1.27, 5.11, 18.94], [-3.38, 7.29, 18.93], [6.34, 3.67, 1.09], [5.05, 5.83, 1.12], [-5.06, 5.83, 1.06], [0.03, 1.46, 1.05], [-1.24, 3.65, 1.12], [-2.52, 5.83, 1.12], [2.55, 1.45, 1.09], [1.3, 3.64, 1.11], [0.01, 5.85, 1.12], [5.07, 1.48, 1.12], [3.81, 3.65, 1.11], [2.53, 5.84, 1.09], [1.28, 8.05, 1.05], [7.62, 2.93, 3.14], [-2.5, 2.93, 3.17], [-3.78, 5.11, 3.16], [1.3, 0.73, 3.14], [0.04, 2.91, 3.16], [-1.23, 5.11, 3.18], [-2.49, 7.3, 3.17], [2.57, 2.91, 3.17], [1.29, 5.11, 3.17], [0.03, 7.31, 3.16], [5.09, 2.94, 3.17], [3.81, 5.11, 3.17], [2.55, 7.3, 3.14], [-2.49, 4.39, 5.23], [-3.75, 6.58, 5.22], [1.32, 2.18, 5.23], [0.04, 4.37, 5.23], [-1.21, 6.57, 5.23], [3.85, 2.19, 5.23], [2.57, 4.37, 5.24], [1.31, 6.57, 5.22], [6.37, 2.2, 5.22], [5.1, 4.39, 5.23], [3.83, 6.58, 5.22], [0.04, 0.0, 5.2], [-1.22, 2.19, 5.22], [-1.22, 3.66, 7.29], [-2.46, 5.86, 7.29], [2.6, 1.47, 7.3], [1.32, 3.64, 7.3], [0.07, 5.83, 7.3], [5.13, 1.47, 7.3], [3.85, 3.65, 7.3], [2.59, 5.83, 7.29], [1.33, 8.03, 7.28], [6.37, 3.66, 7.29], [5.1, 5.86, 7.3], [-5.0, 5.85, 7.28], [0.05, 1.45, 7.26], [0.01, 2.91, 9.32], [-1.17, 5.11, 9.36], [-2.41, 7.32, 9.38], [2.6, 2.93, 9.38], [1.34, 5.06, 9.38], [0.11, 7.27, 9.35], [5.13, 2.93, 9.37], [3.87, 5.12, 9.37], [2.62, 7.3, 9.34], [7.64, 2.91, 9.34], [-2.49, 2.95, 9.37], [-3.7, 5.16, 9.36], [1.33, 0.76, 9.35], [-1.08, 6.46, 11.48], [3.84, 2.23, 11.51], [2.69, 4.44, 11.49], [1.44, 6.48, 11.36], [6.36, 2.05, 11.39], [5.15, 4.38, 11.5], [4.01, 6.64, 11.39], [0.07, 0.0, 11.35], [-1.31, 2.13, 11.39], [-2.33, 4.43, 11.43], [-3.68, 6.69, 11.4], [1.18, 2.4, 11.38]], "top_of_the_easiest_route_A": [[4.63, 6.55, 20.83], [0.0, 0.0, 20.83], [1.68, 5.85, 20.83], [-2.1, 2.19, 20.83], [5.89, 1.47, 20.83], [-1.26, 5.11, 20.84], [3.79, 3.65, 20.83], [-3.38, 7.29, 20.83], [0.86, 2.93, 20.83], [-2.52, 3.89, 21.5], [-4.64, 6.06, 21.48], [3.36, 5.35, 21.5], [-0.4, 1.71, 21.48], [1.25, 7.56, 21.48], [0.43, 4.63, 21.5], [5.48, 3.18, 21.5], [-1.69, 6.81, 21.5], [2.54, 2.43, 21.5], [5.08, 4.35, 23.7], [3.79, 6.54, 23.66], [0.0, 0.0, 23.53], [-1.2, 2.2, 23.7], [-2.51, 4.33, 23.79], [-3.81, 6.51, 23.7], [1.3, 2.2, 23.66], [0.04, 4.42, 23.79], [-1.32, 6.58, 23.79], [3.76, 2.18, 23.7], [2.54, 4.41, 23.7], [1.23, 6.62, 23.7], [6.3, 2.21, 23.66], [-0.44, 8.08, 13.3], [3.78, 3.73, 13.26], [2.92, 0.8, 13.26], [1.66, 5.91, 13.33], [0.82, 3.01, 13.29], [-0.04, 0.08, 13.3], [-1.3, 5.17, 13.27], [6.71, 4.46, 13.24], [-4.23, 4.48, 13.3], [1.24, 7.61, 13.89], [5.45, 3.21, 13.87], [-1.71, 6.88, 13.87], [3.35, 5.43, 13.88], [2.5, 2.52, 13.87], [-4.68, 6.17, 13.89], [0.4, 4.7, 13.89], [-0.44, 1.78, 13.88], [-2.56, 3.96, 13.9], [5.46, 3.22, 15.78], [3.36, 5.41, 15.79], [2.51, 2.49, 15.78], [1.25, 7.6, 15.8], [0.4, 4.68, 15.8], [-0.44, 1.76, 15.79], [-1.7, 6.86, 15.78], [-2.54, 3.94, 15.8], [-4.65, 6.14, 15.8], [7.15, 2.72, 16.41], [5.04, 4.91, 16.41], [4.2, 1.99, 16.4], [2.93, 7.1, 16.41], [2.09, 4.19, 16.41], [1.25, 1.27, 16.41], [-0.02, 6.38, 16.41], [-0.85, 3.46, 16.42], [-2.97, 5.64, 16.41], [5.05, 4.89, 18.31], [2.94, 7.08, 18.31], [2.1, 4.17, 18.31], [7.15, 2.71, 18.31], [-0.01, 6.36, 18.31], [-0.85, 3.44, 18.32], [4.2, 1.98, 18.31], [-2.96, 5.62, 18.31], [1.25, 1.25, 18.31], [-2.11, 2.22, 18.94], [4.63, 6.59, 18.94], [3.78, 3.68, 18.93], [-0.01, 0.03, 18.93], [1.67, 5.87, 18.93], [0.84, 2.95, 18.94], [5.89, 1.49, 18.93], [-1.27, 5.14, 18.94], [-3.38, 7.32, 18.93], [6.36, 3.6, 1.09], [5.08, 5.76, 1.11], [-5.03, 5.76, 1.06], [0.06, 1.38, 1.05], [-1.21, 3.58, 1.12], [-2.5, 5.76, 1.13], [2.58, 1.38, 1.09], [1.32, 3.57, 1.1], [0.04, 5.79, 1.12], [5.1, 1.42, 1.12], [3.83, 3.58, 1.11], [2.55, 5.77, 1.09], [1.3, 7.98, 1.06], [7.67, 2.79, 3.14], [-2.45, 2.79, 3.16], [-3.72, 4.98, 3.17], [1.34, 0.59, 3.14], [0.09, 2.77, 3.15], [-1.18, 4.98, 3.17], [-2.44, 7.17, 3.17], [2.61, 2.78, 3.16], [1.34, 4.97, 3.16], [0.08, 7.18, 3.16], [5.14, 2.8, 3.17], [3.86, 4.98, 3.16], [2.6, 7.17, 3.14], [-2.41, 4.19, 5.22], [-3.67, 6.37, 5.23], [1.38, 1.98, 5.21], [0.11, 4.18, 5.21], [-1.14, 6.38, 5.23], [3.92, 2.0, 5.23], [2.64, 4.18, 5.21], [1.38, 6.37, 5.21], [6.44, 2.0, 5.23], [5.18, 4.2, 5.22], [3.9, 6.38, 5.23], [0.12, -0.2, 5.21], [-1.14, 1.99, 5.22], [-1.12, 3.38, 7.28], [-2.36, 5.59, 7.31], [2.69, 1.2, 7.29], [1.4, 3.39, 7.25], [0.16, 5.57, 7.27], [5.2, 1.2, 7.31], [3.95, 3.41, 7.26], [2.68, 5.58, 7.28], [1.42, 7.76, 7.27], [6.47, 3.39, 7.29], [5.22, 5.6, 7.29], [-4.89, 5.58, 7.3], [0.16, 1.18, 7.28], [0.17, 2.54, 9.31], [-1.03, 4.75, 9.36], [-2.32, 6.99, 9.45], [2.69, 2.66, 9.25], [1.46, 4.78, 9.34], [0.19, 6.95, 9.34], [5.2, 2.61, 9.36], [4.0, 4.82, 9.32], [2.74, 6.99, 9.34], [7.75, 2.56, 9.35], [-2.34, 2.58, 9.38], [-3.55, 4.8, 9.38], [1.5, 0.42, 9.41], [0.5, 3.62, 11.4], [-0.93, 6.01, 11.43], [2.89, 4.06, 11.39], [1.54, 6.14, 11.36], [6.34, 1.71, 11.37], [5.29, 4.02, 11.47], [4.07, 6.22, 11.38], [0.19, -0.34, 11.38], [-1.12, 1.69, 11.43], [-2.1, 3.9, 11.46], [-3.47, 5.96, 11.58], [2.85, 1.68, 11.38]]}, "notes_on_the_results": {"doubts": ["For Zn in place of Cu, with one Cu vacancy, at the interface: at its highest point in either direction the two sides have sheared by 0.5 Å, which one defect couldn't do to a wide interface, so that barrier may depend on the cell's width."]}, "run_times": ["search for forms and paths on the learned potential PET-MAD, 17 runs (107 to 163 atoms): 2 to 2,328 s each on 8 vCPUs (AMD EPYC, Intel Xeon).", "search for forms and paths on the learned potential PET-MAD, 2 runs (162 to 164 atoms): 1,519 to 10,173 s each on 16 vCPUs (AMD EPYC, Intel Xeon).", "force constants on the learned potential PET-MAD, from which DFT's optimiser starts, 15 runs (162 to 163 atoms): 58 to 367 s each on 8 vCPUs (AMD EPYC, Intel Xeon).", "r²SCAN relaxations of forms, paths and saddles in the DFT code, 18 runs (162 to 163 atoms): 11 to 135 s each on one H100.", "r²SCAN single point, with a search for lower electronic states, in the DFT code, 12 runs (162 to 163 atoms): 41 to 49 s each on one H100.", "PBEsol stresses of the perfect crystal, for its lattice, in the DFT code (1 atoms): 4 s on 16 vCPUs (AMD EPYC).", "PBEsol single point, with a search for lower electronic states, in the DFT code, 5 runs (162 to 163 atoms): 24 to 29 s each on one H100.", "RPBE stresses of the perfect crystal, for its lattice, in the DFT code (1 atoms): 5 s on 16 vCPUs (AMD EPYC).", "RPBE single point, with a search for lower electronic states, in the DFT code, 5 runs (162 to 163 atoms): 25 to 31 s each on one H100.", "PBEsol single point, with a search for lower electronic states, in the DFT code (163 atoms): 26 s on one H200.", "RPBE single point, with a search for lower electronic states, in the DFT code (163 atoms): 27 s on one H200.", "r²SCAN relaxations of forms, paths and saddles in the DFT code, 11 runs (107 to 108 atoms): 127 to 453 s each on 8 vCPUs (AMD EPYC, Intel Xeon).", "r²SCAN single point, with a search for lower electronic states, in the DFT code, 6 runs (107 to 108 atoms): 29 to 34 s each on one H200.", "PBEsol single point, with a search for lower electronic states, in the DFT code, 5 runs (107 to 108 atoms): 364 to 679 s each on 8 vCPUs (AMD EPYC, AMD EPYC 9755).", "RPBE single point, with a search for lower electronic states, in the DFT code, 5 runs (107 to 108 atoms): 389 to 711 s each on 8 vCPUs (AMD EPYC, AMD EPYC 9755).", "r²SCAN single point, with a search for lower electronic states, in the DFT code (108 atoms): 371 s on 16 vCPUs (AMD EPYC)."]}